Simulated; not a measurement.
{"material": "amorphous Ge₃₉Ga₁₃Se₄₈", "family": "chalcogenide glasses", "design": {"Ge": 39, "As": 0, "Sb": 0, "Si": 0, "Ga": 13, "chalcogens": {"Se": 100}}, "nominal_atomic_percent": {"Ge": 39, "Ga": 13, "Se": 48.0}, "method": "One small cell of this glass, which a learned potential quenched from the melt. r²SCAN-D3 in the DFT code relaxed the atoms without spin, in a cell whose volume the potential had set, and HSE06 was run on the result. A gap lies between a cell's highest filled and lowest empty levels at Γ. The gap without tail states leaves about four orbitals per hundred atoms out of each band. The formation energy is from the elements' crystals, with no correction. The quench is many orders of magnitude faster than any real melt's, and the glass has no hydrogen or pores, so a deposited film may be denser or lighter. This composition may crystallise or unmix when it is really melted. In tests r²SCAN-D3 lowered the potential's resting cells by 20 to 75 meV/atom, so the potential's structures are approximate.", "check_against_measurements": "None of these values has been checked against measurements.", "atoms_in_the_cell": {"Ga": 10, "Ge": 30, "Se": 37}, "shows_crystalline_order": false, "formation_energy_ev_per_atom": -0.216, "r2scan_gap_ev": 0.702, "r2scan_gap_without_tail_states_ev": 1.538, "hse06_gap_ev": 0.93, "hse06_gap_without_tail_states_ev": 1.938, "relaxation": {"converged": true, "steps": 22, "energy_change_ev": -2.884, "largest_force_left_ev_per_angstrom": 0.053}, "structure_from_the_learned_potential": {"cubic_cell_side_angstrom": 12.682, "positions_angstrom": {"Ga": [[4.383, 0.702, 5.124], [2.558, 7.067, 1.034], [8.441, 6.467, 5.919], [9.962, 9.775, 10.321], [7.525, 10.99, 2.771], [8.697, 0.443, 5.731], [6.628, 2.517, 10.493], [1.507, 6.724, 7.949], [1.521, 9.309, 10.807], [2.57, 10.641, 7.37]], "Ge": [[10.543, 6.469, 1.737], [11.862, 11.938, 11.965], [10.247, 4.879, 5.115], [12.591, 8.182, 5.228], [6.246, 6.008, 12.389], [4.312, 8.607, 3.903], [5.437, 1.721, 3.028], [1.781, 1.573, 12.445], [5.048, 4.148, 2.114], [1.315, 11.672, 4.48], [10.837, 5.193, 8.528], [3.105, 11.308, 1.551], [10.322, 2.613, 12.354], [9.338, 3.111, 3.597], [9.531, 1.414, 1.755], [0.32, 11.953, 1.699], [7.689, 6.711, 10.307], [9.714, 9.864, 2.371], [11.988, 6.023, 10.986], [5.213, 0.799, 7.443], [1.393, 1.625, 7.57], [2.467, 4.066, 12.352], [6.454, 6.259, 2.42], [10.701, 12.145, 2.656], [7.094, 12.239, 8.604], [4.692, 7.175, 6.247], [5.469, 9.671, 11.932], [8.284, 9.991, 8.504], [8.394, 9.028, 6.165], [2.933, 3.708, 7.77]], "Se": [[8.508, 4.893, 2.059], [10.353, 9.338, 4.779], [5.434, 3.062, 8.29], [5.499, 9.898, 1.939], [9.101, 0.689, 8.076], [2.134, 8.558, 2.838], [7.223, 11.196, 5.21], [0.452, 1.677, 1.799], [3.174, 10.818, 11.777], [7.252, 0.557, 1.65], [4.018, 0.866, 1.056], [6.535, 0.147, 10.835], [11.868, 7.371, 7.609], [9.545, 11.322, 12.153], [11.973, 5.862, 3.788], [2.664, 5.613, 6.069], [8.782, 3.584, 10.823], [1.919, 4.956, 9.57], [2.662, 4.813, 2.123], [3.165, 0.009, 8.591], [2.825, 8.648, 8.783], [11.754, 4.603, 0.352], [8.36, 5.45, 8.195], [3.723, 10.868, 5.148], [6.27, 5.645, 5.059], [10.921, 0.484, 4.816], [5.093, 3.781, 12.229], [0.332, 10.787, 6.58], [12.328, 10.618, 9.91], [6.492, 8.568, 9.253], [9.794, 7.545, 11.357], [1.972, 1.401, 5.133], [0.562, 7.755, 12.401], [11.391, 3.618, 6.81], [7.522, 2.458, 5.035], [11.897, 1.479, 10.9], [4.285, 7.378, 11.989]]}}, "structure_relaxed_by_dft": {"cubic_cell_side_angstrom": 12.682, "positions_angstrom": {"Ga": [[4.416, 0.53, 5.245], [2.424, 6.795, 0.521], [8.487, 6.485, 5.778], [9.819, 9.709, 10.364], [7.617, 10.763, 2.622], [8.85, 0.294, 5.633], [6.568, 2.515, 10.542], [1.661, 6.804, 8.055], [1.432, 9.478, 10.789], [2.534, 10.891, 7.456]], "Ge": [[10.55, 6.583, 1.67], [11.65, 12.11, 11.918], [10.338, 4.863, 4.914], [12.601, 8.018, 5.21], [6.278, 6.15, 12.522], [4.572, 7.777, 3.399], [5.753, 1.466, 3.295], [1.942, 1.865, 12.59], [5.25, 3.697, 2.29], [1.263, 11.984, 4.598], [11.022, 4.866, 8.392], [2.611, 11.176, 1.721], [10.129, 2.666, 12.271], [9.426, 3.114, 3.376], [9.478, 1.31, 1.631], [0.234, 12.252, 1.451], [7.513, 6.54, 10.158], [9.795, 9.769, 1.966], [11.721, 6.237, 10.863], [5.316, 0.798, 7.552], [1.345, 1.354, 7.536], [2.548, 4.296, 0.538], [6.17, 5.967, 2.449], [10.713, 12.004, 2.501], [7.246, 12.284, 8.642], [4.925, 7.415, 6.0], [5.309, 9.754, 12.148], [8.187, 9.936, 8.504], [8.628, 9.066, 6.1], [2.885, 3.8, 7.907]], "Se": [[8.538, 5.066, 2.049], [10.647, 9.515, 4.891], [5.574, 3.099, 8.364], [5.401, 9.803, 2.112], [9.195, 0.742, 7.928], [2.317, 7.958, 2.597], [7.349, 11.055, 5.129], [0.165, 1.939, 1.648], [3.011, 10.929, 11.862], [7.078, 0.41, 1.55], [3.553, 0.808, 1.546], [6.67, 0.196, 10.909], [12.017, 7.201, 7.581], [9.39, 11.141, 12.296], [12.096, 5.955, 3.686], [2.896, 5.78, 6.234], [8.515, 3.838, 10.924], [2.036, 5.129, 9.739], [3.065, 4.306, 2.932], [3.287, 0.129, 8.772], [2.785, 8.87, 8.815], [11.58, 4.665, 0.198], [8.686, 5.666, 8.01], [3.633, 10.858, 5.299], [6.34, 5.574, 5.143], [10.986, 0.509, 4.57], [5.076, 3.882, 12.392], [0.314, 11.536, 6.877], [12.135, 10.698, 9.96], [6.388, 8.575, 9.251], [9.488, 7.526, 11.393], [2.216, 1.62, 5.185], [0.426, 7.935, 12.318], [11.52, 3.505, 6.458], [7.622, 2.326, 4.842], [11.394, 1.46, 10.664], [4.292, 7.458, 11.794]]}}, "run_times": ["a learned potential's quench at 0.5 K/ps in LAMMPS, 4 melts to a run, 4 runs (400 atoms): 7,775 to 9,912 s each on 4 vCPUs (AMD EPYC).", "a learned potential's quench of 6 small cells in LAMMPS (79 atoms): 303 s on 4 vCPUs (AMD EPYC).", "r²SCAN-D3 relaxation, 6 runs (77 to 79 atoms): 71 to 332 s each on 16 vCPUs (AMD EPYC, Intel Xeon).", "r²SCAN-D3 single point, 6 runs (77 to 79 atoms): 13 to 18 s each on 16 vCPUs (AMD EPYC, Intel Xeon).", "HSE06 single point, 6 runs (77 to 79 atoms): 31 to 58 s each on 16 vCPUs (AMD EPYC, Intel Xeon)."]}